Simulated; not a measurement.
{"formula": "LiLuF4", "space_group": "I4_1/a", "property": "relaxed structure and ground state", "method": {"name": "r²SCAN", "program": "VASP 6.6.1", "in_general": "The crystal is relaxed with density functional theory in VASP, a plane-wave PAW code, using r²SCAN, a meta-GGA functional, with spin. DFT starts from a learned potential's guess (PET-MAD or PET-OMat) where that lies near the starting structure, and from the starting structure too where the guess goes far. A few collinear magnetic orders are tried wherever a moment survives, and the relaxation keeps the starting symmetry unless such an order lowers it. All this is at 0 K, for perfectly ordered crystals, without zero-point energy, spin–orbit coupling, a Hubbard U or long-range dispersion forces. VASP gives the energies, forces and stresses, and our own optimiser moves the atoms and the cell, with the stress corrected for the finite cutoff."}, "caution": "Some of these results are doubtful; see the notes after them.", "structure": {"origin_choice": 2, "cell": {"a": 5.121, "c": 10.541}, "sites": [["Li", "4a", 0, 0.25, 0.125], ["Lu", "4b", 0, 0.25, 0.625], ["F", "16f", 0.1658, 0.0323, 0.7939]], "relaxed_in": "r²SCAN", "starting_structure": "a guess, made by putting other elements into another crystal's structure, and relaxing or resizing it with learned potentials", "before_relaxation": {"space_group": "I4_1/a", "origin_choice": 2, "cell": {"a": 5.132, "c": 10.507}, "sites": [["Li", "4a", 0, 0.25, 0.125], ["Lu", "4b", 0, 0.25, 0.625], ["F", "16f", 0.1673, 0.0328, 0.7937]]}}, "values": {"volume_Å3_per_atom": 11.52, "density_g_per_cm3": 6.2, "formation_energy_eV_per_atom": -4.008, "cohesive_energy_eV_per_atom": 5.55, "band_gap_eV": 8.02, "least_direct_gap_eV": 8.05, "magnetic_order": "none"}, "notes_on_the_results": {"notes": ["Relaxed LiLuF₄: space group I4_1/a, 12 atoms in the primitive cell, 11.52 Å³ per atom, 6.20 g/cm³", "Neighbours: Li has 4 F at 1.88 Å [LiF₄ tetrahedron, angles 102 to 126°]. Lu has 8 F (4 at 2.21 and 4 at 2.27 Å) [LuF₈ triangular dodecahedron]. F has 1 Li at 1.88 Å and 2 Lu at 2.21 and 2.27 Å. The shortest Li–Lu distance is 3.62 Å, Li–Li 3.67 Å and Lu–Lu 3.67 Å.", "Formation energy: −4.008 eV per atom, from bcc Li (space group Im-3m), hcp Lu (space group P6_3/mmc, ferromagnetic in r²SCAN, unlike the real metal; the moments lower it by about 25 meV per atom) and F₂ molecules.", "r²SCAN puts Lu's filled 4f levels above fluorine's 2p band, so a fluoride's gap can be too narrow in r²SCAN. In our tests two Lu fluorides' gaps lay 1.2 to 1.3 eV under those with Y in place of Lu, against HSE06's 0.2 to 0.3.", "Magnetism: no moments survive from a start with parallel spins.", "Band gap (r²SCAN): 8.02 eV, indirect, from a point near k = (0.53, 0.19, 0) to Γ. The least direct gap is 8.05 eV, at Γ. Here k is in the reciprocal axes of the conventional cell."], "on_the_method": {"caveats": ["r²SCAN puts Lu's filled 4f levels above fluorine's 2p band, so a fluoride's gap can be too narrow in r²SCAN. In our tests two Lu fluorides' gaps lay 1.2 to 1.3 eV under those with Y in place of Lu, against HSE06's 0.2 to 0.3."]}}, "run_times": {"this_calculation": ["The learned potential PET-MAD, first guess at the structure, which DFT may not use (12 atoms): 15 s on 4 vCPUs (Intel Xeon).", "VASP, r²SCAN single point, 2 runs (12 atoms): 4.4 min (32 k-points, spin-polarised, light settings) and 4.6 min (128 k-points) on 4 vCPUs (AMD EPYC).", "The learned potential PET-OMat, finite-difference Hessian to precondition DFT's relaxation (12 atoms): 10 s on 4 vCPUs (Intel Xeon).", "VASP, r²SCAN relaxation (12 atoms, 32 k-points, 2 steps): 3.5 min on 4 vCPUs (AMD EPYC).", "VASP, r²SCAN single point with band energies (12 atoms, 75 k-points, bands at 94 k-points): 3.0 min on 16 vCPUs (Intel Xeon).", "Together these used 1.7 vCPU-hours."]}}